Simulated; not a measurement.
{"series": "The (0001) films of MoP (WC type) with both faces ending in Mo, with Cl on the upper face", "what_changes": "the thickness", "about": "These values are gathered from the members' own records, and the series may have further members that aren't given here. A pair of members is compared in the methods that have both. The methods disagree on it if two put it in opposite orders, each by more than any stated margin, and it's otherwise too close to tell if one is within that margin. Signs are counted likewise. A percentage is null where the mean size is within the margin. Agreement between methods doesn't show that they're right.", "quantities": [{"quantity": "the ballistic conductance per area along [11-20], in 1/(fΩ m²)", "methods_and_checks": ["Plane-wave DFT in VASP, for perfect, free-standing cuts through the crystal, relaxed in r²SCAN, and scaled to each other method's lattice. The cover has one atom in every 2 repeats of the bare film, or 5.5 per nm². It's perfectly ordered, so it changes the bands but scatters nothing. Its atoms lie 3.2 Å apart, in rows that are 5.6 Å apart and run at 60° to [11-20] and 30° to [1-100]. PBEsol+SOC has spin–orbit coupling. Sizes are nominal. The ballistic conductance counts the open channels at 300 K, and isn't a resistivity. It hasn't been checked against measurements."], "members": [{"member": "0.80 nm, of Mo6ClP4", "note": "Cl atoms this close in their rows probably repel one another, so they bind more weakly than in a sparser cover, and their overlap may be much of the change in conductance. Of the bare film. It has moments in r²SCAN, unlike the bulk in these runs. r²SCAN tends to overestimate a metal's moments, so they may be too large or spurious. Of the bare film. The methods differ by over half on the largest moment, which is part of their spread.", "r²SCAN": 0.628, "PBEsol": 0.693, "RPBE": 0.669, "PBEsol+SOC": 0.689}, {"member": "1.11 nm, of Mo8ClP6", "note": "Cl atoms this close in their rows probably repel one another, so they bind more weakly than in a sparser cover, and their overlap may be much of the change in conductance.", "r²SCAN": 0.481, "PBEsol": 0.579, "RPBE": 0.548, "PBEsol+SOC": 0.577}], "agreement": {"margin": 0.02, "all methods": {"on_each_member's_sign": {"agree": 2, "disagree": 0}, "on_each_pair's_order": {"agree": 1, "disagree": 0}}, "PBEsol against r²SCAN": {"on_each_member's_sign": {"agree": 2, "disagree": 0}, "on_each_pair's_order": {"agree": 1, "disagree": 0}, "mean_difference": 0.0815, "mean_absolute_difference_as_percent_of_the_mean_size": 14.7, "mean_absolute_difference_in_changes_between_members_as_percent_of_their_mean_size": 22.4}, "RPBE against r²SCAN": {"on_each_member's_sign": {"agree": 2, "disagree": 0}, "on_each_pair's_order": {"agree": 1, "disagree": 0}, "mean_difference": 0.054, "mean_absolute_difference_as_percent_of_the_mean_size": 9.7, "mean_absolute_difference_in_changes_between_members_as_percent_of_their_mean_size": 17.7}, "PBEsol+SOC against r²SCAN": {"on_each_member's_sign": {"agree": 2, "disagree": 0}, "on_each_pair's_order": {"agree": 1, "disagree": 0}, "mean_difference": 0.0785, "mean_absolute_difference_as_percent_of_the_mean_size": 14.2, "mean_absolute_difference_in_changes_between_members_as_percent_of_their_mean_size": 23.8}}}, {"quantity": "the ballistic conductance per area along [1-100], in 1/(fΩ m²)", "methods_and_checks": ["Plane-wave DFT in VASP, for perfect, free-standing cuts through the crystal, relaxed in r²SCAN, and scaled to each other method's lattice. The cover has one atom in every 2 repeats of the bare film, or 5.5 per nm². It's perfectly ordered, so it changes the bands but scatters nothing. Its atoms lie 3.2 Å apart, in rows that are 5.6 Å apart and run at 60° to [11-20] and 30° to [1-100]. PBEsol+SOC has spin–orbit coupling. Sizes are nominal. The ballistic conductance counts the open channels at 300 K, and isn't a resistivity. It hasn't been checked against measurements."], "members": [{"member": "0.80 nm, of Mo6ClP4", "note": "Cl atoms this close in their rows probably repel one another, so they bind more weakly than in a sparser cover, and their overlap may be much of the change in conductance. Of the bare film. It has moments in r²SCAN, unlike the bulk in these runs. r²SCAN tends to overestimate a metal's moments, so they may be too large or spurious. Of the bare film. The methods differ by over half on the largest moment, which is part of their spread.", "r²SCAN": 0.668, "PBEsol": 0.735, "RPBE": 0.711, "PBEsol+SOC": 0.732}, {"member": "1.11 nm, of Mo8ClP6", "note": "Cl atoms this close in their rows probably repel one another, so they bind more weakly than in a sparser cover, and their overlap may be much of the change in conductance.", "r²SCAN": 0.588, "PBEsol": 0.683, "RPBE": 0.647, "PBEsol+SOC": 0.68}], "agreement": {"margin": 0.02, "all methods": {"on_each_member's_sign": {"agree": 2, "disagree": 0}, "on_each_pair's_order": {"agree": 1, "disagree": 0}}, "PBEsol against r²SCAN": {"on_each_member's_sign": {"agree": 2, "disagree": 0}, "on_each_pair's_order": {"agree": 1, "disagree": 0}, "mean_difference": 0.081, "mean_absolute_difference_as_percent_of_the_mean_size": 12.9, "mean_absolute_difference_in_changes_between_members_as_percent_of_their_mean_size": 35.0}, "RPBE against r²SCAN": {"on_each_member's_sign": {"agree": 2, "disagree": 0}, "on_each_pair's_order": {"agree": 1, "disagree": 0}, "mean_difference": 0.051, "mean_absolute_difference_as_percent_of_the_mean_size": 8.1, "mean_absolute_difference_in_changes_between_members_as_percent_of_their_mean_size": 20.0}, "PBEsol+SOC against r²SCAN": {"on_each_member's_sign": {"agree": 2, "disagree": 0}, "on_each_pair's_order": {"agree": 1, "disagree": 0}, "mean_difference": 0.078, "mean_absolute_difference_as_percent_of_the_mean_size": 12.4, "mean_absolute_difference_in_changes_between_members_as_percent_of_their_mean_size": 35.0}}}, {"quantity": "the adsorption energy over half a molecule, in eV", "methods_and_checks": ["Plane-wave DFT in VASP, for perfect, free-standing cuts through the crystal, relaxed in r²SCAN, and scaled to each other method's lattice. The cover has one atom in every 2 repeats of the bare film, or 5.5 per nm². It's perfectly ordered, so it changes the bands but scatters nothing. Its atoms lie 3.2 Å apart, in rows that are 5.6 Å apart and run at 60° to [11-20] and 30° to [1-100]. PBEsol+SOC has spin–orbit coupling. Sizes are nominal. The ballistic conductance counts the open channels at 300 K, and isn't a resistivity. It hasn't been checked against measurements."], "members": [{"member": "0.80 nm, of Mo6ClP4", "note": "Cl atoms this close in their rows probably repel one another, so they bind more weakly than in a sparser cover, and their overlap may be much of the change in conductance. Of the bare film. It has moments in r²SCAN, unlike the bulk in these runs. r²SCAN tends to overestimate a metal's moments, so they may be too large or spurious. Of the bare film. The methods differ by over half on the largest moment, which is part of their spread.", "r²SCAN": -3.28, "PBEsol": -3.29, "RPBE": -2.76}, {"member": "1.11 nm, of Mo8ClP6", "note": "Cl atoms this close in their rows probably repel one another, so they bind more weakly than in a sparser cover, and their overlap may be much of the change in conductance.", "r²SCAN": -3.25, "PBEsol": -3.26, "RPBE": -2.73}], "agreement": {"margin": 0.03, "all methods": {"on_each_member's_sign": {"agree": 2, "disagree": 0}, "on_each_pair's_order": {"agree": 0, "disagree": 0, "too_close_to_tell": 1}}, "PBEsol against r²SCAN": {"on_each_member's_sign": {"agree": 2, "disagree": 0}, "on_each_pair's_order": {"agree": 0, "disagree": 0, "too_close_to_tell": 1}, "mean_difference": -0.01, "mean_absolute_difference_as_percent_of_the_mean_size": 0.3, "mean_absolute_difference_in_changes_between_members_as_percent_of_their_mean_size": null}, "RPBE against r²SCAN": {"on_each_member's_sign": {"agree": 2, "disagree": 0}, "on_each_pair's_order": {"agree": 0, "disagree": 0, "too_close_to_tell": 1}, "mean_difference": 0.52, "mean_absolute_difference_as_percent_of_the_mean_size": 15.9, "mean_absolute_difference_in_changes_between_members_as_percent_of_their_mean_size": null}}}]}